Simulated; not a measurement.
{"material": "I4₁/amd YSi₂(001) on Pm-3m SrTiO₃(100)", "family": "metals on semiconductors and insulators", "design": {"substrate": "SrTiO3", "film": "YSi2", "fit": 1}, "method": "One abrupt interface between two stoichiometric slabs in vacuum, at 0 K, with the film strained to the substrate. Indices are on the axes of each space group's standard setting. Each crystal was relaxed beforehand in r²SCAN+rVV10 in VASP. The learned potential PET-MAD ranked its faces and endings, and with D3 chose the arrangement, and but for magnetic metals and some other magnets set the film's thinning and inner displacements and each slab's far face, which DFT holds as they are. r²SCAN+rVV10 in our DFT code (PAW, 480 eV, dipole correction) relaxed up to 6 Å on each side of the interface, and the same atoms of each slab alone, for up to three pairs of endings. The values are those of the pair with the highest work of separation less the cost of its two cuts, which is the potential's less what the bare slabs gain in DFT. Band edges are those of the unstrained bulk crystals in HSE06, plus any spin–orbit shift from r²SCAN in VASP, lined up by the atoms' potentials in each slab's middle, and followed to the interface along any field there.", "check_against_measurements": {"summary": "The barriers were compared with published measurements on 249 pairs, whatever face was measured and with a pair's two barriers related by its measured gap, and were 0.45 eV off for electrons and 0.53 for holes (root mean square), with the largest misses on wide gaps. Their differences between two substrates under one metal beat predicting none, though for electrons only narrowly without the gaps of over 5 eV, but those between two metals on one substrate didn't: they were 0.44 eV off against 0.38, though 70% of those measured at 0.2 eV or more had the right sign. The works were compared with those of 62 pairs, mostly from liquid drops on ceramics or glass and then raised by 28% (the median by which the solid metals' calculated surface energies exceed their liquids' measured surface tensions), and were 0.76 J/m² too high on average, most of all on nitrides, SiC and diamond, and their differences were worse than predicting none (1.04 against 0.54 J/m²). The dipole is unchecked. Where two metals' barriers were calculated to differ by 0.65 eV or more, the measured difference was typically a third of that, so a ranking of metals is the calculation's, and may not hold in real contacts. The 25 electron barriers that were calculated at 0.6 eV or less, with 1.5 eV or more for holes, were 0.5 eV too low on average. About a fifth of the library was added after this comparison: most of its magnets, ordered alloys and semimetals, every crystal of over 24 atoms, and those with Pr, Nd or a noble gas. Eleven electron barriers with those metals, seven of them Cr's, were then 0.77 eV off, or 0.43 without Cr on BN, which was 2.2 eV too low. Three more were stopped unfinished.", "properties": {"electron barrier": {"bar": "missed, with an error in a change of substrate of 0.63 eV, against a bar of 0.40 and 1.31 for predicting no change", "least_change_taken_as_resolved": "0.65 eV"}, "hole barrier": {"bar": "missed, with an error in a change of substrate of 0.80 eV, against a bar of 0.40 and 1.71 for predicting no change", "least_change_taken_as_resolved": "0.8 eV"}}, "failed": {"a barrier's change between two metals on one substrate": "an error of 0.44 eV, against a bar of 0.40 and 0.38 for predicting no change", "work of separation": "an error in a change of 1.04 J/m², against a bar of 0.45 and 0.54 for predicting no change"}}, "known_limit": "Against measurements of liquid metals on crystals with a gap, this method's works of separation did worse than predicting no change. They are those of ideal, clean faces, and can be many times the measured ones, above all on diamond, SiC and nitrides.", "warnings": ["Nothing tests how far the two crystals would react in time, or whether this interface could be grown. Other faces, endings or oxygen contents can give very different values."], "caution": "Some of these results are doubtful; see the notes after them.", "substrate": {"formula": "SrTiO3", "space_group": "Pm-3m", "lattice_lengths_A": [3.902, 3.902, 3.902], "face": "(100)", "cells_in_the_ending": 1, "outer_planes_before_relaxing": "TiO₂, SrO at 2.0 Å", "on_the_relaxed_bare_face": "each element's outermost atom lies at a depth of 0.0 Å for O, 0.1 Å for Ti and 1.8 Å for Sr", "hse06_gap_eV": 3.34, "r2scan_rvv10_gap_without_spin_orbit_coupling_eV": 2.27, "spin_orbit_coupling_included": true, "bare_ionisation_energy_eV": 7.16, "bare_electron_affinity_eV": 3.82}, "film": {"formula": "YSi2", "space_group": "I4_1/amd", "lattice_lengths_A": [3.953, 3.953, 14.593], "face": "(001)", "cells_in_the_ending": 1, "outer_planes_before_relaxing": "Si, Y at 1.2 Å, Si at 2.4 Å", "on_the_relaxed_bare_face": "each element's outermost atom lies at a depth of 0.0 Å for Si and 1.1 Å for Y", "note": "The lattice lengths are the unstrained crystal's, and the bare levels the strained film's.", "bare_work_function_eV": 4.48}, "fit": "1 cell of YSi₂(001) on 1 of SrTiO₃(100), with [100] along [010], in 15.2 Å² and 37 atoms; the film is strained by −1.3% and −1.3% in the plane and +1.9% along its normal", "values": {"electron_barrier_eV": 0.42, "hole_barrier_eV": 2.91, "work_of_separation_J_per_m2": 1.61, "shortest_distance_across_A": 1.83, "interface_dipole_eV": 0.23}, "standard_errors": {"electron_barrier_eV": 0.2, "hole_barrier_eV": 0.2, "interface_dipole_eV": 0.2}, "definitions": {"electron_barrier_eV": "The substrate's conduction edge less the Fermi level.", "hole_barrier_eV": "The Fermi level less the substrate's valence edge.", "work_of_separation_J_per_m2": "The energy to part the interface into two relaxed slabs, with the film still strained.", "shortest_distance_across_A": "The shortest distance between an atom of the substrate and one of the film.", "interface_dipole_eV": "How far joining raises the film's levels against the substrate's, from where a common vacuum level puts them.", "standard_errors": "Rough allowances for tied endings, a field in a slab, charge in r²SCAN's bands or a semimetal's gap on the k-mesh. They aren't statistical, and leave out the method's own error."}, "search": ["the learned potential PET-MAD, with D3's dispersion, relaxed 32 placings of 2 pairs of endings, and has a work of separation of 1.61 J/m² for this one", "SrTiO₃ ends, before relaxing and in one cell of its face, in TiO₂, SrO at 2.0 Å", "YSi₂ ends, before relaxing and in one cell of its face, in Si, Y at 1.2 Å, Si at 2.4 Å"], "other_endings": ["in the same DFT with SrTiO₃ ending in SrO, TiO₂ at 2.0 Å, which ranks 0.33 J/m² behind: electron barrier 0.20 eV, hole barrier 3.13 eV, dipole +3.01 eV and work of separation 1.28 J/m², with a bare ionisation energy of 4.60 eV for SrTiO₃ and Si–O nearest across (its joined cell's furthest atom, of Y, moved 0.20 Å; less sure, for charge in r²SCAN's own bands)"], "bonding": "shortest distance across 1.83 Å (Si–O, the film's atom first); contacts within 1.17 times their covalent radii and 0.7 Å of both atoms' shortest: Si–O 6.6 per nm² at 1.83 Å, Y–O 6.6 per nm² at 2.53 Å", "structure": {"cell_A": [[3.902, 0.0, 0.0], [0.0, 3.902, 0.0], [0.0, 0.0, 46.08]], "symbols": "Sr O Ti O O Sr O Ti O O Sr O Ti O O Sr O Ti O O Sr O Ti O O Si Y Si Si Y Si Si Y Si Si Y Si", "substrate_atoms": 25, "positions_from_the_learned_potential_A": [[0.0, 0.0, 6.99], [1.95, 1.95, 6.78], [1.95, 1.95, 8.68], [3.9, 1.95, 8.73], [1.95, 3.9, 8.73], [0.0, 0.0, 10.73], [1.95, 1.95, 10.69], [1.95, 1.95, 12.63], [0.0, 1.95, 12.63], [1.95, 0.0, 12.63], [0.0, 0.0, 14.58], [1.95, 1.95, 14.58], [1.95, 1.95, 16.53], [0.0, 1.95, 16.53], [1.95, 0.0, 16.53], [0.0, 0.0, 18.48], [1.95, 1.95, 18.48], [1.94, 1.95, 20.41], [0.01, 1.95, 20.43], [1.96, 3.9, 20.44], [0.0, 3.9, 22.35], [1.95, 1.96, 22.38], [1.95, 1.91, 24.32], [0.0, 1.97, 24.2], [1.95, 0.01, 24.5], [3.9, 0.0, 39.3], [1.95, 1.96, 38.19], [0.0, 0.01, 37.01], [1.95, 0.01, 35.73], [0.01, 1.96, 34.53], [1.96, 0.01, 33.4], [1.95, 1.96, 32.1], [0.0, 0.01, 30.95], [1.95, 1.96, 29.74], [3.9, 1.96, 28.48], [1.95, 0.01, 27.0], [0.0, 1.98, 26.02]], "relaxed_positions_A": [[0.0, 0.0, 6.99], [1.95, 1.95, 6.78], [1.95, 1.95, 8.68], [3.9, 1.95, 8.73], [1.95, 3.9, 8.73], [0.0, 0.0, 10.73], [1.95, 1.95, 10.69], [1.95, 1.95, 12.63], [0.0, 1.95, 12.63], [1.95, 0.0, 12.63], [0.0, 0.0, 14.58], [1.95, 1.95, 14.58], [1.95, 1.95, 16.53], [0.0, 1.95, 16.53], [1.95, 0.0, 16.53], [0.0, 0.0, 18.48], [1.95, 1.95, 18.48], [1.95, 1.95, 20.43], [-0.0, 1.95, 20.42], [1.95, 3.9, 20.44], [0.0, 3.9, 22.36], [1.95, 1.95, 22.38], [1.95, 1.95, 24.31], [0.0, 1.95, 24.18], [1.95, 0.0, 24.46], [3.9, 0.0, 39.37], [1.95, 1.95, 38.25], [-0.0, 0.01, 37.07], [1.95, 0.01, 35.79], [0.0, 1.96, 34.59], [1.95, 0.01, 33.46], [1.95, 1.95, 32.17], [-0.0, 0.0, 31.07], [1.95, 1.95, 29.79], [3.9, 1.95, 28.49], [1.95, 0.0, 26.99], [0.0, 1.95, 26.01]], "largest_force_eV_per_A": 0.045}, "notes_on_the_results": {"warnings": ["The Fermi level has reached r²SCAN's own conduction band, whose carriers hold it back, so the barriers are less sure. The edges are read just behind the relaxed atoms."]}, "run_times": ["structure search with the learned potential PET-MAD and D3 (37 atoms): 98 s on 16 vCPUs (AMD EPYC).", "r²SCAN+rVV10 potentials and edges of a bulk crystal in our DFT code (5 atoms): 4 s on 16 vCPUs (AMD EPYC).", "HSE06 band edges of a bulk crystal in our DFT code (5 atoms): 5 s on 16 vCPUs (Intel Xeon).", "r²SCAN+rVV10 relaxation of a slab in our DFT code, 5 runs (12 to 37 atoms): 18 to 59 s each on 16 vCPUs (AMD EPYC, Intel Xeon).", "r²SCAN+rVV10 single point of a slab in our DFT code, 5 runs (12 to 37 atoms): 9 to 75 s each on 16 vCPUs (AMD EPYC)."]}